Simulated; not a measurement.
{"series": "Pairs of Zn on a site of Ga with a defect on a site of Ga in β-Ga2O3, at the charge -1", "what_changes": "the partner", "about": "These values are gathered from the members' own records, and the series may have further members that aren't given here. A pair of members is compared in the methods that have both. The methods disagree on it if two put it in opposite orders, each by more than any stated margin, and it's otherwise too close to tell if one is within that margin. Signs are counted likewise. A percentage is null where the mean size is within the margin. Agreement between methods doesn't show that they're right.", "quantities": [{"quantity": "the relaxation volume with the Fermi level tied to the valence band's edge, in Å³", "methods_and_checks": ["Plane-wave PAW DFT, from supercells' stresses, with each method on its own lattice. Against measurements, and as a share of their mean size, HSE06 missed the volumes of 12 dopants in Si, Ge, GaAs and diamond by 20% on average, the pressure shifts of 16 levels in Si, Ge, GaAs and InP by 19%, and the traceless dipoles of 6 defects in Si and diamond by 26%, with every clear sign right. Most of those levels' shifts are largely the band's own. No other host was checked, and so no oxide or nitride."], "members": [{"member": "Be on a site of Ga", "HSE06": -3.1, "DD-r²SCAN": -2.9, "r²SCAN": -3.7}, {"member": "Ca on a site of Ga", "HSE06": 16.0, "DD-r²SCAN": 15.5, "r²SCAN": 15.3}, {"member": "Fe on a site of Ga", "HSE06": 4.8, "DD-r²SCAN": 4.8, "r²SCAN": 4.8}, {"member": "Li on a site of Ga", "HSE06": 7.4, "DD-r²SCAN": 6.9, "r²SCAN": 7.1}, {"member": "Mg on a site of Ga", "HSE06": 6.9, "DD-r²SCAN": 6.6, "r²SCAN": 6.1}, {"member": "Ti on a site of Ga", "HSE06": 6.4, "DD-r²SCAN": 6.5, "r²SCAN": 6.5}, {"member": "Zn on a site of Ga", "HSE06": 6.9, "DD-r²SCAN": 6.5, "r²SCAN": 5.9}], "agreement": {"margin": 0.7, "all methods": {"on_each_member's_sign": {"agree": 7, "disagree": 0}, "on_each_pair's_order": {"agree": 15, "disagree": 0, "too_close_to_tell": 6}}, "DD-r²SCAN against HSE06": {"on_each_member's_sign": {"agree": 7, "disagree": 0}, "on_each_pair's_order": {"agree": 15, "disagree": 0, "too_close_to_tell": 6}, "mean_difference": -0.2, "mean_absolute_difference_as_percent_of_the_mean_size": 3.9, "mean_absolute_difference_in_changes_between_members_as_percent_of_their_mean_size": 5.9}, "r²SCAN against HSE06": {"on_each_member's_sign": {"agree": 7, "disagree": 0}, "on_each_pair's_order": {"agree": 15, "disagree": 0, "too_close_to_tell": 6}, "mean_difference": -0.471, "mean_absolute_difference_as_percent_of_the_mean_size": 6.8, "mean_absolute_difference_in_changes_between_members_as_percent_of_their_mean_size": 8.4}}}]}